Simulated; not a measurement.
{"subject": "Segregation of Si to the Σ5 (210)[001] symmetric tilt boundary of W (bcc)", "series": ["Guests at the Σ5 (210)[001] symmetric tilt boundary of W (bcc), in which the guest changes", "Si at the grain boundaries of W (bcc), in which the boundary changes", "Si at the Σ5 (210)[001] symmetric tilt boundary of bcc metals, in which the host changes"], "method": "Plane-wave PAW r²SCAN, at a cutoff of 330 eV, with no spin–orbit coupling, zero-point energy or entropy. The periodic cell has 146 sites and one guest for every 0.90 nm² of the boundary, 7.1 Å from its images. Its size is fixed, and its second boundary, whose atoms are held, is 13.2 Å away. The learned potential PET-MAD proposed forms at the boundary from 94 starts. r²SCAN relaxed 8 of those forms, mostly the likeliest to be lowest. The perfect crystal, in a cell of 128 sites, was searched likewise. The starts had the guest both on sites and in holes, and an atom that it replaces goes to the perfect crystal. A guest beside a vacancy wasn't tried, and a large one may lie lower there. Relaxations ran to 0.015 eV/Å, looser than the program's default, on 4 k-points with a Gaussian smearing of 0.25 eV. Each energy is a single point on 24 k-points, at a smearing of 0.15 eV, with a search for lower electronic states, extrapolated to no smearing. In those the program solves a few k-points and interpolates to the rest, which isn't its default, and the search's trials take a coarser mesh. The other cells' meshes are about as dense. The other methods are such single points on r²SCAN's lowest structures, scaled to their own volume of W: PBEsol (330 eV, lengths × 0.9952) and RPBE (330 eV, lengths × 1.0091). Neighbours are an element's atoms up to 1.25 times as far as its nearest. A segregation energy is a form's energy less that of the guest's lowest form in the perfect crystal, so a negative one means that the boundary binds it. Whether the guest would dissolve or precipitate isn't tested.", "known_errors": "In our tests on 14 cases in metals, twice the area moved the lowest segregation energy by 0.04 eV on average (6% of the mean size, and at most 0.20 eV), and the change in the work of separation by 0.05 eV on average (5% of the mean size, and at most 0.39 eV). Harder searches on other potentials found a form over 0.05 eV lower, in the bulk or at the boundary, in none of 40 random cases, and on the faces in 1 of 40.", "lab_check": "This sort missed its lab check, of segregation energies in metals. Differences between guests' enthalpies in one metal were off by 0.43 eV, or 139% of their measured size. The median of three of our higher-energy boundaries stood for a polycrystal. Ours is the lowest site's energy at 0 K, while a measurement is made hot, and averages over many sites.", "clean_boundary": {"method": "r²SCAN", "crystal": "bcc", "sigma": 5, "disorientation_deg": 36.87, "energy_J_m2": 2.856, "excess_volume_A": 0.3, "work_of_separation_J_m2": 5.21, "roomiest_hole_radius_A": 2.09, "roomiest_hole_radius_in_the_bulk_A": 1.77, "repeat_in_coincidence_cells": 4, "found_by": "A search of 7,752 trials on interatomic potentials, ranked by the learned PET-MAD, varied the grains' slide, the boundary's number of atoms and its repeat, at the crystal's composition. r²SCAN relaxed the lowest candidates, and this is the lowest of those that ended soundly, or the simplest that ties with it. Another form lies within 3% of its energy."}, "doubts": ["Some of these results are doubtful; see the notes after them."], "in_the_perfect_crystal": [{"form": "in place of W", "r²SCAN": {"site_without_the_guest": {"neighbours": "14 W at a mean 2.92 Å", "Voronoi_volume_A3": 15.9}, "guest_to_neighbours_A": {"W": [2.75, 2.75, 2.75, 2.75, 2.75, 2.75, 2.75, 2.75, 3.14, 3.14, 3.14, 3.14, 3.14, 3.14]}, "guest_Voronoi_volume_A3": 15.9, "largest_move_of_the_host_A": 0.03, "guest_Bader_charge_e": -0.4}}], "at_the_boundary": [{"form": "in place of W, 0.7 Å from the plane", "such_places_per_nm2": 1.11, "r²SCAN": {"site_without_the_guest": {"neighbours": "8 W at a mean 2.71 Å", "Voronoi_volume_A3": 16.7}, "guest_off_that_site_A": 1.19, "guest_to_neighbours_A": {"W": [2.49, 2.5, 2.51, 2.53, 2.53, 2.59, 2.6, 2.62, 2.84, 2.95]}, "guest_Voronoi_volume_A3": 13.2, "largest_move_of_the_host_A": 0.94, "guest_Bader_charge_e": -0.63, "segregation_energy_eV": -2.3}}, {"form": "in place of W, 0.3 Å from the plane", "such_places_per_nm2": 2.23, "r²SCAN": {"site_without_the_guest": {"neighbours": "9 W at a mean 2.74 Å", "Voronoi_volume_A3": 16.1}, "guest_off_that_site_A": 0.57, "guest_to_neighbours_A": {"W": [2.49, 2.52, 2.52, 2.52, 2.54, 2.62, 2.65, 2.88, 2.9, 2.92]}, "guest_Voronoi_volume_A3": 14.1, "largest_move_of_the_host_A": 0.36, "guest_Bader_charge_e": -0.57, "segregation_energy_eV": -2.2}}, {"form": "in place of W, 0.6 Å from the plane", "such_places_per_nm2": 2.23, "r²SCAN": {"site_without_the_guest": {"neighbours": "9 W at a mean 2.77 Å", "Voronoi_volume_A3": 16.8}, "guest_off_that_site_A": 0.81, "guest_to_neighbours_A": {"W": [2.5, 2.51, 2.53, 2.53, 2.53, 2.63, 2.64, 2.88, 2.9, 2.92]}, "guest_Voronoi_volume_A3": 14.1, "largest_move_of_the_host_A": 0.77, "guest_Bader_charge_e": -0.58, "segregation_energy_eV": -2.17}}, {"form": "in place of W, 1.0 Å from the plane", "such_places_per_nm2": 2.23, "r²SCAN": {"site_without_the_guest": {"neighbours": "11 W at a mean 2.86 Å", "Voronoi_volume_A3": 16.5}, "guest_to_neighbours_A": {"W": [2.62, 2.63, 2.64, 2.66, 2.66, 2.66, 2.71, 2.88, 3.1, 3.2, 3.22]}, "guest_Voronoi_volume_A3": 15.8, "largest_move_of_the_host_A": 0.25, "guest_Bader_charge_e": -0.56, "segregation_energy_eV": -0.88}}, {"form": "in place of W, 1.1 Å from the plane", "such_places_per_nm2": 2.23, "r²SCAN": {"site_without_the_guest": {"neighbours": "11 W at a mean 2.86 Å", "Voronoi_volume_A3": 16.4}, "guest_to_neighbours_A": {"W": [2.59, 2.6, 2.63, 2.64, 2.66, 2.69, 2.72, 2.87, 3.18, 3.23, 3.24]}, "guest_Voronoi_volume_A3": 15.6, "largest_move_of_the_host_A": 0.3, "guest_Bader_charge_e": -0.55, "segregation_energy_eV": -0.86}}, {"form": "in place of W, 2.5 Å from the plane (the tightest site)", "such_places_per_nm2": 2.23, "r²SCAN": {"site_without_the_guest": {"neighbours": "13 W at a mean 2.87 Å", "Voronoi_volume_A3": 15.5}, "guest_to_neighbours_A": {"W": [2.58, 2.6, 2.61, 2.64, 2.75, 2.75, 2.84, 2.85, 2.93, 3.02, 3.12, 3.15]}, "guest_Voronoi_volume_A3": 15.2, "largest_move_of_the_host_A": 0.23, "guest_Bader_charge_e": -0.41, "segregation_energy_eV": -0.82}}, {"form": "in place of W, 1.4 Å from the plane (the roomiest site)", "such_places_per_nm2": 2.23, "r²SCAN": {"site_without_the_guest": {"neighbours": "15 W at a mean 3.09 Å", "Voronoi_volume_A3": 18.7}, "guest_off_that_site_A": 0.33, "guest_to_neighbours_A": {"W": [2.7, 2.71, 2.71, 2.71, 2.71, 2.76, 2.77, 3.12, 3.15, 3.16, 3.18]}, "guest_Voronoi_volume_A3": 17.5, "largest_move_of_the_host_A": 1.21, "guest_Bader_charge_e": -0.37, "segregation_energy_eV": -0.1}}], "lowest_form": {"segregation_energy_eV": {"r²SCAN": -2.3, "PBEsol": -2.06, "RPBE": -2.14}, "agreement": "The methods agree on the sign. In r²SCAN, PBEsol and RPBE the boundary binds the guest. They span 0.24 eV, or 10% of the largest."}, "cohesion": {"method": "The cell is parted at the weakest cut that was found for the clean boundary (others may be as weak) by 13 Å of vacuum, with a dipole correction, and relaxed. The change in the work of separation is the guest's energy on the faces less that in its lowest form at the boundary (Rice and Wang's measure), so a positive one strengthens it and a negative one embrittles it. This is ideal brittle parting, with no plasticity, and it matters only as far as the guest gathers there. r²SCAN relaxed 3 of the potential's forms on the faces.", "lab_check": "This sort passed its lab check, of the sign of a guest's effect on cohesion in metals. Most of those measurements are loose, and the size of the change is unchecked.", "with_the_guest_in_its_lowest_form_on_or_just_under_either_face": {"form": "added, 0.5 Å beyond the outermost plane of a face", "r²SCAN": {"guest_to_neighbours_A": {"W": [2.52, 2.53, 2.59, 2.61, 2.76, 3.13]}, "largest_move_of_the_host_A": 0.12, "guest_Bader_charge_e": -0.58, "change_in_work_function_eV": 0.14, "segregation_energy_eV": -2.96}, "change_in_work_of_separation_eV_per_guest": {"r²SCAN": -0.66, "PBEsol": -0.62, "RPBE": -0.57}, "at_this_coverage": {"r²SCAN": {"J_m2": -0.12, "percent_of_the_clean_work": -2.3}}, "agreement": "The methods agree on the sign. In r²SCAN, PBEsol and RPBE it lowers the work of separation of the boundary. They span 0.09 eV, or 14% of the largest."}, "with_the_guest_left_where_that_cut_finds_it": {"form": "in place of W, 0.2 Å beneath the outermost plane of a face", "r²SCAN": {"site_without_the_guest": {"neighbours": "7 W at a mean 2.82 Å"}, "guest_to_neighbours_A": {"W": [2.56, 2.58, 2.59, 2.6, 2.8, 3.11, 3.19]}, "largest_move_of_the_host_A": 0.08, "guest_Bader_charge_e": -0.56, "change_in_work_function_eV": 0.05, "segregation_energy_eV": -2.81}, "change_in_work_of_separation_eV_per_guest": {"r²SCAN": -0.51, "PBEsol": -0.5, "RPBE": -0.42}, "at_this_coverage": {"r²SCAN": {"J_m2": -0.09, "percent_of_the_clean_work": -1.7}}, "agreement": "The methods agree on the sign. In r²SCAN, PBEsol and RPBE it lowers the work of this parting, which isn't the easiest. They span 0.09 eV, or 18% of the largest."}}, "structure": {"about": "The lowest form at the boundary, relaxed in r²SCAN, in Å, from the guest outwards. The boundary is normal to z.", "cell": [[12.676, 0.0, 0.0], [0.0, 7.086, 0.0], [0.0, 0.0, 26.468]], "atoms": "Si 0.00 0.00 0.00; W -0.02 -1.79 -1.74; W -2.33 0.55 -0.73; W 1.53 0.80 1.82; W 2.38 0.54 -0.67; W -1.59 0.79 1.80; W 1.53 -2.06 0.41; W -0.02 2.60 0.09; W -1.58 -2.05 0.40; W -0.03 -1.37 2.49; W 0.00 0.96 -2.79; W 1.59 3.04 -2.15; W 3.19 -1.86 -1.71; W -1.61 3.05 -2.17; W -3.22 -1.86 -1.71; W -0.04 1.51 3.86; W 3.11 -1.34 2.46; W 1.59 -1.17 -3.74; W -3.19 -1.34 2.45; W -1.61 -1.17 -3.75; W 3.11 2.90 0.84; W -3.18 2.88 0.81; W 3.20 0.94 -3.09; W -3.20 0.95 -3.12; W 1.55 -0.63 4.59; W -1.63 -0.63 4.56; W 1.54 -3.50 3.09; W -1.62 -3.51 3.07; W 4.63 0.79 1.69; W -4.93 0.55 -0.93; W 4.70 -1.90 0.40; W -4.76 0.78 1.65; W 5.01 0.54 -0.86; W -4.77 -1.89 0.38; W 3.14 1.51 3.85; W -3.22 1.51 3.82; W -0.01 -3.35 -4.37; W 1.56 1.63 -5.10; W -1.57 1.64 -5.12; W -0.01 -0.50 -5.83; W -0.04 -2.76 5.23; W 4.74 3.01 -2.19; W -4.76 3.03 -2.22; W 4.76 -1.21 -3.77; W -4.77 -1.20 -3.79; W 3.16 -3.35 -4.41; W -3.17 -3.35 -4.43; W -1.63 2.22 5.94; W 1.55 2.22 5.97; W 4.71 -0.62 4.55; W 4.72 -3.49 3.06; W -4.80 -0.62 4.52; W -4.80 -3.49 3.04; W 3.16 -0.51 -5.86; W -0.04 0.11 6.68; W 3.13 -2.75 5.24; W -3.17 -0.51 -5.89; W -3.22 -2.75 5.21; W 6.33 -1.89 -1.71; W 6.29 -1.32 2.45; W 6.31 2.85 0.78; W 6.33 0.94 -3.17; W 4.75 1.63 -5.17; W 1.57 -2.64 -6.53; W -4.75 1.63 -5.18; W -1.59 -2.64 -6.54; W 3.13 0.11 6.69; W -3.22 0.11 6.66; W 6.29 1.51 3.80; W -0.01 2.32 -7.25; W -1.63 -2.02 7.32; W 1.54 -2.02 7.36; W 4.71 2.23 5.96; W -4.81 2.22 5.92; W 1.57 0.20 -7.98; W -1.59 0.20 -8.00; W 3.15 2.32 -7.25; W -3.16 2.32 -7.30; W 6.33 -3.35 -4.44; W 4.74 -2.65 -6.55; W -4.75 -2.65 -6.57; W -0.04 2.93 8.07; W 6.29 -2.75 5.22; W 6.34 -0.52 -5.91; W -0.01 -1.93 -8.66; W 4.71 -2.02 7.37; W -1.63 0.83 8.79; W -4.81 -2.02 7.32; W 1.54 0.85 8.83; W -3.22 2.93 8.04; W 6.29 0.11 6.67; W 3.13 2.94 8.10; W 4.74 0.19 -7.99; W -4.75 0.19 -8.01; W 3.16 -1.94 -8.64; W -3.17 -1.94 -8.70; W -0.06 -1.30 9.45; W -6.33 2.31 -7.29; W 1.57 3.00 -9.37; W -1.59 3.01 -9.42; W -3.21 -1.31 9.44; W -4.81 0.84 8.79; W 4.71 0.86 8.85; W 3.12 -1.29 9.48; W -0.01 0.90 -10.14; W 3.16 0.89 -10.11; W 6.28 2.94 8.08; W -3.16 0.91 -10.18; W -1.63 -3.45 10.05; W 1.49 -3.42 10.18; W 6.34 -1.94 -8.67; W 4.75 2.99 -9.37; W 1.59 -1.25 -10.76; W -4.74 3.00 -9.41; W -1.58 -1.24 -10.79; W -0.03 1.57 11.06; W 6.30 -1.29 9.46; W -3.24 1.54 11.01; W 1.52 -0.64 11.52; W -1.64 -0.61 11.51; W -4.79 -3.44 10.08; W 3.14 1.65 11.14; W 4.71 -3.39 10.27; W 4.73 -1.27 -10.76; W -4.77 -1.25 -10.79; W 0.04 -3.39 -11.49; W 6.34 0.89 -10.14; W 3.16 -3.42 -11.37; W -4.77 -0.65 11.52; W -3.17 -3.36 -11.60; W 4.73 -0.68 11.54; W 1.56 1.57 -12.38; W -1.61 1.65 -12.47; W -0.50 -3.07 12.43; W 6.25 1.61 11.11; W 0.01 -0.64 -12.84; W -3.07 -3.06 12.25; W 3.16 -0.61 -12.83; W 2.03 -3.07 12.72; W -3.20 -0.68 -12.86; W 4.77 1.54 -12.33; W -4.73 1.61 -12.43; W 6.32 -3.40 -11.41; W 4.60 -3.06 12.89; W -5.57 -3.18 12.57; W 6.30 -0.65 -12.84"}, "notes_on_the_results": {"doubts": ["A form that counts at the boundary moves three or more of the host's atoms by over 0.6 Å in this narrow cell, so its energy may depend on the coverage. "]}, "run_times": ["relaxations with the learned potential PET-MAD, which propose the guest's sites, 3 runs (128 to 146 atoms): 152 to 404 s each on 16 vCPUs (AMD EPYC).", "r²SCAN relaxation, 22 runs (128 to 147 atoms): 111 to 2,087 s each on 8 vCPUs (AMD EPYC, Intel Xeon).", "r²SCAN single point, with a search for lower electronic states, in the DFT code (128 atoms): 31 s on one H200.", "r²SCAN single point, with a search for lower electronic states, in the DFT code, 4 runs (128 to 146 atoms): 705 to 1,431 s each on 16 vCPUs (AMD EPYC, Intel Xeon).", "PBEsol stresses of the perfect crystal, for its lattice, in the DFT code (1 atoms): 4 s on 16 vCPUs (AMD EPYC).", "PBEsol single point, with a search for lower electronic states, in the DFT code (128 atoms): 212 s on 16 vCPUs (Intel Xeon).", "PBEsol single point, with a search for lower electronic states, in the DFT code (128 atoms): 14 s on one H200.", "RPBE stresses of the perfect crystal, for its lattice, in the DFT code (1 atoms): 5 s on 16 vCPUs (AMD EPYC).", "RPBE single point, with a search for lower electronic states, in the DFT code (128 atoms): 123 s on 16 vCPUs (Intel Xeon).", "RPBE single point, with a search for lower electronic states, in the DFT code (128 atoms): 12 s on one H200.", "r²SCAN single point, with a search for lower electronic states, in the DFT code, 9 runs (146 to 147 atoms): 36 to 85 s each on one H100.", "PBEsol single point, with a search for lower electronic states, in the DFT code, 5 runs (146 to 147 atoms): 21 to 27 s each on one H100.", "RPBE single point, with a search for lower electronic states, in the DFT code, 5 runs (146 to 147 atoms): 19 to 26 s each on one H100."]}